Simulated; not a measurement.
{"formula": "ScSbO3", "space_group": "C2/c", "property": "orbital make-up of the electronic states", "method": {"name": "r²SCAN, with Löwdin's projections of the states", "program": "our DFT code", "known_error": "In our tests on 61 crystals, our DFT code and VASP agreed within 0.05 eV on a centre and 1 point on a share nine times in ten, but another choice of orbitals often changes a share by 10 to 60% of itself, and typically moves a centre by 0.1 eV, or by 0.3 for an early metal's d and 0.7 for a metal's p."}, "notes": ["Our DFT code projects the states on free atoms' orbitals, made orthogonal by Löwdin's method, and our own script averages over energy, so counts and shares are approximate.", "A shell's centre is the mean energy of the middle 80% of its filled states, over all its element's atoms, and its marks are the means around their 10% and 90% points. Its count includes its share of the bonds, so a formally empty shell has one too.", "What a shell has below the lowest energy that is counted, as in the 2s bands of N, O and F, is left out, so its count can be short.", "Energies are from the valence-band top, and states are counted down to −12 eV, or −17 for Sb 5s. A shell may have gaps between its marks, so its centre is a mean and needn't be a level. Weight in a distant band can pull a mark far out, and the centre too.", "The shares of the highest filled and the lowest empty state are means over any states that are degenerate with them. Those within 0.3 eV can differ, since a flatter band nearby can outweigh that state.", "The rest of the states lies in shells that aren't named, such as most elements' outer s, or in no orbital, as between the atoms. Most metals' empty p shells aren't projected on, so their neighbours' counts and shares take in part of that weight.", "The d shell of Sc is wide enough to take in part of the neighbours' states, so its weight in the filled states can be too high.", "These states are calculated without spin–orbit coupling, which would split Sb 5p.", "The remaining notes are on the crystal's structure and ground state.", "The gap in r²SCAN is typically 20 to 30% too narrow, by our tests."], "values": {"filled_shells": {"Sc 3d": {"electrons_per_atom": 1.1, "centre_eV": -3.22, "lower_mark_eV": -5.5, "upper_mark_eV": -1.4}, "Sb 5s": {"electrons_per_atom": 1.5, "centre_eV": -5.77, "lower_mark_eV": -8.1, "upper_mark_eV": -0.3}, "Sb 5p": {"electrons_per_atom": 1.5, "centre_eV": -3.35, "lower_mark_eV": -4.8, "upper_mark_eV": -0.4}, "O 2p": {"electrons_per_atom": 5.0, "centre_eV": -2.7, "lower_mark_eV": -5.1, "upper_mark_eV": -1.0}}, "shares_within_0.3_eV_of_the_valence_band_top_percent": {"O 2p": 60, "Sb 5s": 21, "Sb 5p": 14, "Sc 3d": 3, "the rest": 2}, "shares_within_0.3_eV_of_the_conduction_band_bottom_percent": {"Sb 5p": 47, "Sc 3d": 23, "O 2p": 12, "the rest": 17}, "shares_of_the_highest_filled_state_percent": {"O 2p": 62, "Sb 5s": 21, "Sb 5p": 14, "Sc 3d": 1, "the rest": 2}, "shares_of_the_lowest_empty_state_percent": {"Sb 5p": 49, "Sc 3d": 20, "O 2p": 12, "the rest": 20}}, "structure": {"cell": {"a": 9.857, "b": 5.871, "c": 10.071, "beta": 106.9}, "sites": [["Sc", "4c", 0.25, 0.25, 0], ["Sc", "4e", 0, 0.2416, 0.25], ["Sb", "8f", 0.1418, 0.3444, 0.645], ["O", "8f", 0.0872, 0.328, 0.0904], ["O", "8f", 0.1468, 0.4614, 0.8331], ["O", "8f", 0.1662, 0.0404, 0.3636]], "relaxed_in": "r²SCAN", "starting_structure": "a guess, made by putting other elements into another crystal's structure, and relaxing or resizing it with learned potentials"}, "ground_state": {"method": "r²SCAN", "program": "our DFT code", "energy_above_hull_meV_per_atom": 74, "magnetic_order": "none"}, "run_times": {"this_property": ["Our DFT code, r²SCAN single point with density of states (20 atoms, 75 k-points, 726-point k-mesh for the density of states): 44 s on 16 vCPUs (AMD EPYC)."]}}